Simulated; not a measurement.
{"film": "amorphous In–Ga–Zn oxide (In:Ga:Zn = 2:1:2)", "defect": "one added Cl", "series": "Added Cl atoms in amorphous In–Ga–Zn oxide (In:Ga:Zn = 2:1:2), from site to site", "method": "Plane-wave PAW DFT in our DFT code, at the one k-point (¼, ¼, ¼) and at the film's own fixed lattice. r²SCAN found the structures, with the middle of a smooth cutoff at 330 eV in the searches and then at 540 eV. HSE06, DD-PBE0 and HISS are single points at those structures, at 510 eV. DD-PBE0 has 1/ε∞ = 0.265 of exact exchange, by the film's calculated ε∞, and HISS is a double range-separated hybrid. An even number of electrons was relaxed without spin, and then tested for a lower magnetic state in r²SCAN, but not in the hybrids. \"HSE06, relaxed\" is no single point, but has each structure converged again in HSE06. At each charge DFT relaxed starting structures about the site. Where a first round of those gave a form of the wanted sort, with an even number of electrons, a learned potential proposed more. The lowest form of that sort was taken, which needn't be the lowest in the cell. Where hops were searched, it then settled, step by step, into any lower minimum that it reaches with its charge kept, either over less than 0.2 eV or, if that minimum is no hop away, by a way no higher than its lowest hop. The film wasn't annealed about it. Only the ion Cl⁻ was searched, between the film's atoms or in the place of an O that it pushes out. The first starts lay within about 3.5 Å of the chosen O, and were followed wherever they relaxed to. A hop moves the defect by over 1.5 Å, or changes which anions are bonded to each other. It keeps its charge all the way, and in r²SCAN has a barrier back of at least 0.15 eV. Ways on which the charge leaves for a band weren't aimed at, and don't count. A move of under 2.5 Å counts only if the ion both loses a metal and gains one. Changing places with an O was hardly searched. A hop may only cross the void that it's in, and leaving that can take several times as much, so the lowest doesn't show how mobile it is. A hop's barrier is r²SCAN's highest saddle over the start, with no zero-point energy or correction for images. Where it has several, those within 0.1 eV of that one were tested too, and some lower ones, as where its prefactor is large. Its rate adds the waiting time over any of them that lengthens the wait by a quarter or more in some method. An untested one may still be the slowest. A rate is along that one way, and counts no time in any minimum but the start. A hop's end may fall further. A single hop may be undone, so these aren't the activation energies of diffusion. Climbing-image nudged elastic bands (NEBs) ran towards the likeliest neighbouring minima. A saddle was sought at each hump, and any that converged was relaxed down both sides, until saddles, or NEBs with no hump, joined the two ends, or a few rounds had run. The lowest hops found are given, with each sort of end in turn. Rates are from harmonic transition-state theory with quantum modes and no thermal expansion, times Skodje and Truhlar's tunnelling factor for a parabolic barrier. A prefactor is one saddle's rate divided by exp(−barrier/kT), so it includes the zero-point energy, which the barrier leaves out. Every method's rate has r²SCAN's prefactor, in which any other mode within 15 cm⁻¹ of zero counts as 15. The modes are the whole cell's, at the lower cutoff. Structures and charges are r²SCAN's. A way that was still unjoined after a few rounds of NEBs was dropped, unless those put it under every joined hop, in which case more were run. In, Ga and Zn count as bonded to O, F or N within 2.65, 2.35 and 2.5 Å, and to Cl within 0.35 more. Two anions are bonded within 2.1 Å, or 2.3 with Cl. A metal's count of O leaves out an added O₂. Its bond to O is broken or made if it passes that length by 0.15 Å on both sides.", "film's_making": "The film is modelled by 7 cubic, periodic and stoichiometric cells of 161 atoms, with no surface and no hydrogen of their own. A learned potential cooled each from a melt, at 10 K/ps from 1,900 to 700 K, at no pressure. 1 more of this film's cells was dropped for beginning to crystallise. r²SCAN relaxed the cells to zero pressure, though a cube keeps a shear stress of about 1 GPa, and aged them: it put a vacancy (neutral, and +2) or a proton at each O, or a hydride beside each metal atom, relaxed, undid that and relaxed again, and kept any form that was over 0.04 eV lower with no O–O or metal–metal bond. A wider search can still find lower ones. A sputtered or ALD film isn't made so, and its structure may differ.", "known_errors": "At 14 sites of seven such defects in two compositions, r²SCAN's search was repeated with about twice the starts and paths. Two, of F and Cl in an O's place, found lower starts and hadn't ended. Of the others' 14 lowest barriers, eight stayed within 0.05 eV, and six fell, by 3 to 23%, so a lower hop is often missed. Converged again in cells four times as large, in r²SCAN at the lower cutoff, 13 barriers moved by 0.06 eV (root mean square; 4% of their mean), and one of them by about 20%. Another, which moves 26 atoms, didn't converge there. At the same structures, 94 r²SCAN barriers, none of them O₂'s, differed in VASP by 0.05 eV (root mean square; 4% of their mean), and the oxide ion's by 9%. Against the RPA at the same structures, 131 barriers of F, Cl, N₂ and the oxide ion differed by 8% in r²SCAN, 4% in HSE06, 5% in DD-PBE0 and 14% in HISS (root mean squares, over their mean of 1.3 eV). These defects' prefactors weren't tested, and nor was the harmonic approximation.", "lab_check": "We know of no measured barrier or rate that is surely this defect's, so these values are unchecked.", "cell": {"atoms": "In28 Ga14 Zn28 O91", "side_Å": 12.72, "film's_density_g/cm³": 6.03}, "site": "cell 4, site 117, an O that was chosen at random, apart from its cell's others", "charges": [{"charge": "−1", "start": {"it_is": "a chloride ion", "its_anions": [{"atom": "Cl", "its_metals_(and_how_many_O_each_has)": "Zn at 2.36 Å (3 O), In at 2.58 Å (5 O), In at 2.83 Å (5 O)", "Bader_charge_e": -0.66}]}, "search": "63 relaxations at neighbouring places, 90 NEBs and 64 saddles, some of which may be the same", "hops": [{"hop": "Cl changes places with an O", "its_move_Å": 3.3, "its_metals": {"kept": "Zn", "lost": "In2", "gained": "In2"}, "saddles_on_the_way": 8, "at_the_highest": "a rearrangement on the way", "film's_change": {"furthest_move": "Cl by 3.30 Å", "move_over_0.5_Å": "1 Cl, 14 O, 5 Zn and 4 In", "bonds_broken": "9 In–O and 8 Zn–O", "bonds_made": "9 In–O, 1 Ga–O and 8 Zn–O"}, "saddle": {"its_unstable_mode_moves_most": "O", "its_anions": [{"atom": "Cl", "its_metals_(and_how_many_O_each_has)": "Zn at 2.35 Å (3 O), In at 2.63 Å (4 O), In at 2.79 Å (5 O)", "Bader_charge_e": -0.67}], "moving_O's_metals": "In at 2.04 Å (4 O), In at 2.06 Å (6 O), Zn at 2.33 Å (4 O)", "atoms_within_3.5_Å_of_the_moving_O_xyz": "O 0.00 0.00 0.00; In 0.01 2.00 -0.38; In 1.98 -0.45 0.36; Zn -0.54 -1.55 1.66; O 0.73 -2.32 0.37; Ga -0.23 -2.17 -1.27; O -2.69 0.73 -0.38; O 1.35 1.79 -2.02; O 0.37 -1.44 -2.84; O -2.03 -2.19 -1.23; Cl 0.06 2.40 2.22; O 2.19 -0.08 2.44; O -2.19 -0.94 2.25; O 3.06 1.45 0.15; Ga -3.06 -0.71 -1.43", "imaginary_wavenumber_cm⁻¹": 77}, "end": {"it_is": "a chloride ion", "its_anions": [{"atom": "Cl", "its_metals_(and_how_many_O_each_has)": "In at 2.43 Å (4 O), Zn at 2.64 Å (4 O), In at 2.71 Å (5 O)", "Bader_charge_e": -0.63}]}, "end_over_the_start_eV": {"r²SCAN": 1.31, "HSE06": 1.59, "DD-PBE0": 1.64, "HISS": 2.07}, "barrier_eV": {"r²SCAN": 2.03, "HSE06": 2.17, "DD-PBE0": 2.2, "HISS": 2.43, "HSE06, relaxed": 2.16}, "barrier's_range_across_methods": {"eV": 0.4, "percent_of_their_mean": 18}, "zero-point_change_eV": -0.06, "other_saddles_that_slow_it": [{"over_r²SCAN's_highest_eV": {"r²SCAN": -0.02, "HSE06": -0.03, "DD-PBE0": -0.04, "HISS": -0.1}, "imaginary_wavenumber_cm⁻¹": 44, "zero-point_change_eV": -0.03, "prefactor_THz": {"100 °C": 120.0, "250 °C": 120.0, "400 °C": 120.0}}], "rates": {"100 °C": {"prefactor_THz": 220.0, "log10_of_the_rate_per_second": {"r²SCAN": -13.4, "HSE06": -15.2, "DD-PBE0": -15.5, "HISS": -18.5, "HSE06, relaxed": -15.1}, "range_in_decades": 5.2}, "250 °C": {"prefactor_THz": 190.0, "log10_of_the_rate_per_second": {"r²SCAN": -5.6, "HSE06": -6.9, "DD-PBE0": -7.1, "HISS": -9.2, "HSE06, relaxed": -6.8}, "range_in_decades": 3.6}, "400 °C": {"prefactor_THz": 180.0, "log10_of_the_rate_per_second": {"r²SCAN": -1.3, "HSE06": -2.3, "DD-PBE0": -2.5, "HISS": -4.0, "HSE06, relaxed": -2.2}, "range_in_decades": 2.8}}, "notes": ["At the end, relaxing in HSE06 led to another structure, with a move of 1.4 Å, so that has no value.", "Its rates count the other saddle given too, while the barrier and the prefactor beside them are those of r²SCAN's highest alone. A height over it is from single points at both saddles, as the search left them, with spin tested only at a narrow gap. Relaxed HSE06 takes HSE06's.", "Much of the cell rearranges on the way, so its barrier and prefactor may depend strongly on the cell's size."]}, {"hop": "Cl moves to another place", "its_move_Å": 1.76, "its_metals": {"kept": "InZn", "lost": "In", "gained": "In"}, "saddles_on_the_way": 7, "film's_change": {"furthest_move": "O by 4.00 Å", "move_over_0.5_Å": "14 O, 1 Cl, 5 Zn and 5 In", "bonds_broken": "9 In–O, 1 Ga–O and 7 Zn–O", "bonds_made": "7 In–O, 2 Ga–O and 11 Zn–O"}, "saddle": {"its_unstable_mode_moves_most": "O", "its_anions": [{"atom": "Cl", "its_metals_(and_how_many_O_each_has)": "Zn at 2.48 Å (3 O), In at 2.61 Å (5 O), Zn at 2.75 Å (4 O)", "Bader_charge_e": -0.66}], "moving_O's_metals": "In at 2.05 Å (5 O), In at 2.11 Å (5 O), In at 2.24 Å (6 O), Zn at 2.48 Å (6 O)", "atoms_within_3.5_Å_of_the_moving_O_xyz": "O 0.00 0.00 0.00; In -0.66 -1.18 1.53; In 0.64 2.01 -0.09; In -1.74 0.42 -1.33; Zn 1.88 -1.62 0.16; O 0.00 -2.50 -0.33; O -1.43 2.19 -0.17; O -0.47 -0.41 -2.77; Ga 0.17 -1.96 -2.10; O 1.92 1.28 -1.74; O 1.25 -1.79 2.09; O 1.50 2.01 1.82; O -0.46 0.19 3.31", "imaginary_wavenumber_cm⁻¹": 53}, "end": {"it_is": "a chloride ion", "its_anions": [{"atom": "Cl", "its_metals_(and_how_many_O_each_has)": "In at 2.51 Å (5 O), Zn at 2.63 Å (4 O), In at 2.72 Å (5 O)", "Bader_charge_e": -0.66}]}, "end_over_the_start_eV": {"r²SCAN": 1.23, "HSE06": 1.33, "DD-PBE0": 1.36, "HISS": 1.58}, "barrier_eV": {"r²SCAN": 2.29, "HSE06": 2.47, "DD-PBE0": 2.51, "HISS": 2.91, "HSE06, relaxed": 2.45}, "barrier's_range_across_methods": {"eV": 0.62, "percent_of_their_mean": 25}, "zero-point_change_eV": -0.11, "rates": {"100 °C": {"prefactor_THz": 2800.0, "log10_of_the_rate_per_second": {"r²SCAN": -15.4, "HSE06": -18.0, "DD-PBE0": -18.5, "HISS": -23.8, "HSE06, relaxed": -17.6}, "range_in_decades": 8.4}, "250 °C": {"prefactor_THz": 1900.0, "log10_of_the_rate_per_second": {"r²SCAN": -6.8, "HSE06": -8.6, "DD-PBE0": -8.9, "HISS": -12.7, "HSE06, relaxed": -8.3}, "range_in_decades": 6.0}, "400 °C": {"prefactor_THz": 1600.0, "log10_of_the_rate_per_second": {"r²SCAN": -1.9, "HSE06": -3.3, "DD-PBE0": -3.6, "HISS": -6.6, "HSE06, relaxed": -3.1}, "range_in_decades": 4.7}}, "notes": ["At the end, relaxing in HSE06 led to another structure, with a move of 1.4 Å, so that has no value.", "Its prefactor is unusually large, as the modes are much softer at the saddle. The harmonic rate may be too high, or another of its saddles may limit it.", "Much of the cell rearranges on the way, so its barrier and prefactor may depend strongly on the cell's size."]}], "barriers_of_the_other_hops_that_were_found,_in_r²SCAN_at_the_lower_cutoff_eV": [2.33], "notes": ["While its hops were searched, it settled 0.38 eV under the first search's lowest form, in r²SCAN, and they start from there."]}], "note_on_the_runs": "A run of rough relaxations has up to four, with the time of all and the steps of the longest.", "run_times": ["rough r²SCAN relaxations of a search, in our DFT code, 18 runs (162 atoms): 129 to 1,976 s each on 4 vCPUs (AMD EPYC, Intel Xeon).", "rough r²SCAN bands, with their saddles and descents, in our DFT code, 90 runs (162 atoms): 163 to 9,478 s each on 4 vCPUs (AMD EPYC, Intel Xeon).", "r²SCAN saddle search and single point, in our DFT code, 2 runs (162 atoms): 301 to 719 s each on 8 vCPUs (Intel Xeon).", "single points in HSE06, DD-PBE0, HISS, with the search for lower states, in our DFT code, 4 runs (162 atoms): 40 to 55 s each on one H100.", "HSE06 saddle search and single point, in our DFT code, 2 runs (162 atoms): 27 to 30 s each on one H100.", "r²SCAN relaxation and single point, in our DFT code, 2 runs (162 atoms): 290 to 843 s each on 8 vCPUs (Intel Xeon).", "HSE06 relaxation and single point, in our DFT code, 2 runs (162 atoms): 25 s each on one H100.", "the whole cell's rough r²SCAN force constants, by finite differences, in our DFT code, 5 runs (162 atoms): 173 to 192 s each on one H100.", "single points in r²SCAN, HSE06, DD-PBE0, HISS, with the search for lower states, in our DFT code, 4 runs (162 atoms): 46 to 60 s each on one H100."]}